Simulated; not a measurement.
{"formula": "Fr2AgCmF6", "space_group": "Fm-3m", "property": "magnetic ground state among collinear orders", "method": {"name": "r²SCAN", "program": "dft", "known_error": "On compounds of Ce, Yb and the actinides in our tests, it told rightly whether a magnet has a net moment or is an antiferromagnet in 29 of 41, and gave moments to 30 of 43 that have no magnetic order."}, "notes": ["The moments are spins alone, and a site's is that within a sphere whose radius is about 0.4 of its atom's shortest bond.", "The values with spin–orbit coupling rest on a further run, with no atom moved and the spins started along c. All the others leave it out.", "Nearly all the compounds of Cm and Fr from which the hull is built are copies of like elements' compounds, so a missing competing phase is likelier than usual.", "The gap of a halide in r²SCAN is typically 25 to 35% too narrow, by our tests.", "With spin–orbit coupling a gap in r²SCAN is usually too narrow, so it needn't be nearer the real one than the gap without."], "caution": "Some of these results are doubtful; see the notes after them.", "structure": {"cell": {"a": 9.444}, "sites": [["Fr", "8c", 0.25, 0.25, 0.25], ["Ag", "4a", 0, 0, 0], ["Cm", "4b", 0.5, 0.5, 0.5], ["F", "24e", 0.2599, 0, 0]], "relaxed_in": "r²SCAN", "starting_structure": "a guess, made by putting other elements into another crystal's structure, with its cell estimated from like compounds, by learned potentials and a fit to DFT's volumes"}, "values": {"magnetic_order": "ferromagnetic", "kind_of_order_is_decided_in_this_method": false, "net_moment_μB_per_formula_unit": 7.0, "magnetisation_T": 0.39, "site_moments_μB": {"Cm": 6.34}, "with_spin_orbit": {"sizes_of_spin_moments_μB": {"Cm": 6.16}, "net_spin_moment_μB_per_formula_unit": 6.83}, "without_it_on_the_same_k_points": {"sizes_of_spin_moments_μB": {"Cm": 6.34}, "net_spin_moment_μB_per_formula_unit": 7.0}, "list_of_orders": [{"order": "spins opposed in 2/3 of the Cm–Cm pairs at 6.68 Å", "energy_meV_per_magnetic_atom": -0.3}, {"order": "spins opposed in half of the Cm–Cm pairs at 6.68 Å", "energy_meV_per_magnetic_atom": -0.2}, {"order": "parallel spins", "energy_meV_per_magnetic_atom": 0}]}, "ground_state": {"method": "r²SCAN", "program": "dft", "energy_above_hull_meV_per_atom": 26}, "notes_on_the_results": {"notes": ["By their coarse meshes of k-points, the list's energies can be several meV off.", "The lowest orders that were compared lie within 1 meV per magnetic atom of each other, so in this method the crystal would order only below about 10 K, if at all, unless other pairs of spins couple more strongly.", "The magnetic order is undecided, since the lowest states are too close to rank with confidence. One of them has opposed spins and no net moment, and the values are for another.", "No state is clearly lower than this one, of those found from three collinear starts. The list's distances and energies, per Cm, are from rougher runs with fewer k-points, on the structure relaxed from parallel spins. With the full k-points, and relaxed only where that promised a gain, the best other state lies 0.1 meV per Cm lower. That is so slight that parallel spins are shown by convention. The gap depends on the order: in r²SCAN and on the same k-points, another state, with opposed spins and no net moment, has a gap that is 0.07 eV wider. In the rougher runs, an opposed order at −0.2 meV per Cm has a gap in r²SCAN that is 0.19 eV wider than parallel spins'."]}}